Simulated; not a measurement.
{"material": "Pnma TiB(101) on P6₃mc ZnS(10-10) [4H polytype]", "family": "metals on semiconductors and insulators", "design": {"substrate": "ZnS P6_3mc", "film": "TiB", "fit": 1}, "method": "One abrupt interface between two stoichiometric slabs in vacuum, at 0 K, with the film strained to the substrate. Indices are on the axes of each space group's standard setting. Each crystal was relaxed beforehand in r²SCAN+rVV10 in VASP. The learned potential PET-MAD ranked its faces and endings, and with D3 chose the arrangement, and but for magnetic metals and some other magnets set the film's thinning and inner displacements and each slab's far face, which DFT holds as they are. r²SCAN+rVV10 in our DFT code (PAW, 480 eV, dipole correction) relaxed up to 6 Å on each side of the interface, and the same atoms of each slab alone, for up to three pairs of endings. The values are those of the pair with the highest work of separation less the cost of its two cuts, which is the potential's less what the bare slabs gain in DFT. Band edges are those of the unstrained bulk crystals in HSE06, plus any spin–orbit shift from r²SCAN in VASP, lined up by the atoms' potentials in each slab's middle, and followed to the interface along any field there.", "check_against_measurements": {"summary": "The barriers were compared with published measurements on 249 pairs, whatever face was measured and with a pair's two barriers related by its measured gap, and were 0.45 eV off for electrons and 0.53 for holes (root mean square), with the largest misses on wide gaps. Their differences between two substrates under one metal beat predicting none, though for electrons only narrowly without the gaps of over 5 eV, but those between two metals on one substrate didn't: they were 0.44 eV off against 0.38, though 70% of those measured at 0.2 eV or more had the right sign. The works were compared with those of 62 pairs, mostly from liquid drops on ceramics or glass and then raised by 28% (the median by which the solid metals' calculated surface energies exceed their liquids' measured surface tensions), and were 0.76 J/m² too high on average, most of all on nitrides, SiC and diamond, and their differences were worse than predicting none (1.04 against 0.54 J/m²). The dipole is unchecked. Where two metals' barriers were calculated to differ by 0.65 eV or more, the measured difference was typically a third of that, so a ranking of metals is the calculation's, and may not hold in real contacts. The 25 electron barriers that were calculated at 0.6 eV or less, with 1.5 eV or more for holes, were 0.5 eV too low on average. About a fifth of the library was added after this comparison: most of its magnets, ordered alloys and semimetals, every crystal of over 24 atoms, and those with Pr, Nd or a noble gas. Eleven electron barriers with those metals, seven of them Cr's, were then 0.77 eV off, or 0.43 without Cr on BN, which was 2.2 eV too low. Three more were stopped unfinished.", "properties": {"electron barrier": {"bar": "missed, with an error in a change of substrate of 0.63 eV, against a bar of 0.40 and 1.31 for predicting no change", "least_change_taken_as_resolved": "0.65 eV"}, "hole barrier": {"bar": "missed, with an error in a change of substrate of 0.80 eV, against a bar of 0.40 and 1.71 for predicting no change", "least_change_taken_as_resolved": "0.8 eV"}}, "failed": {"a barrier's change between two metals on one substrate": "an error of 0.44 eV, against a bar of 0.40 and 0.38 for predicting no change", "work of separation": "an error in a change of 1.04 J/m², against a bar of 0.45 and 0.54 for predicting no change"}}, "warnings": ["Nothing tests whether the two crystals would react, or whether this interface could be grown. Other faces, endings or oxygen contents can give very different values."], "caution": "Some of these results are doubtful; see the notes after them.", "substrate": {"formula": "ZnS", "space_group": "P6_3mc", "lattice_lengths_A": [3.796, 3.796, 12.425], "face": "(10-10)", "cells_in_the_ending": 1, "outer_planes_before_relaxing": "ZnS, Zn₂S₂ at 1.1 Å, ZnS at 2.2 Å", "hse06_gap_eV": 3.44, "r2scan_rvv10_gap_without_spin_orbit_coupling_eV": 2.73, "spin_orbit_coupling_included": true, "bare_ionisation_energy_eV": 6.83, "bare_electron_affinity_eV": 3.39}, "film": {"formula": "TiB", "space_group": "Pnma", "lattice_lengths_A": [6.101, 3.047, 4.554], "face": "(101)", "cells_in_the_ending": 1, "outer_planes_before_relaxing": "Ti, Ti at 0.4 Å, TiB at 1.4 Å, B at 1.8 Å", "note": "The lattice lengths are the unstrained crystal's, and the bare levels the strained film's.", "bare_work_function_eV": 3.88}, "fit": "4 cells of TiB(101) on 2 of ZnS(10-10), with [10-1] along [1-210], in 94.3 Å² and 224 atoms; the film is strained by +1.9% and −0.3% in the plane and −0.1% along its normal", "values": {"electron_barrier_eV": 1.19, "hole_barrier_eV": 2.25, "work_of_separation_J_per_m2": 2.33, "shortest_distance_across_A": 2.3, "interface_dipole_eV": -0.71}, "standard_errors": {}, "definitions": {"electron_barrier_eV": "The substrate's conduction edge less the Fermi level.", "hole_barrier_eV": "The Fermi level less the substrate's valence edge.", "work_of_separation_J_per_m2": "The energy to part the interface into two relaxed slabs, with the film still strained.", "shortest_distance_across_A": "The shortest distance between an atom of the substrate and one of the film.", "interface_dipole_eV": "How far joining raises the film's levels against the substrate's, from where a common vacuum level puts them."}, "search": ["the learned potential PET-MAD, with D3's dispersion, relaxed 30 placings of 3 pairs of endings, and has a work of separation of 2.55 J/m² for this one", "ZnS ends, before relaxing and in one cell of its face, in ZnS, Zn₂S₂ at 1.1 Å, ZnS at 2.2 Å", "TiB ends, before relaxing and in one cell of its face, in Ti, Ti at 0.4 Å, TiB at 1.4 Å, B at 1.8 Å", "this ZnS is the 4H polytype, with four planes of anions to a repeat"], "other_endings": ["in the same DFT with TiB ending in Ti, TiB at 1.0 Å, B at 1.4 Å, B₂ at 2.0 Å, which ranks 0.35 J/m² behind: electron barrier 0.95 eV, hole barrier 2.50 eV, dipole −1.16 eV and work of separation 2.10 J/m² (its joined cell's furthest atom, of Zn, moved 1.12 Å)", "in the same DFT with TiB ending in TiB, B at 0.5 Å, B₂ at 1.1 Å, Ti at 1.5 Å, which ranks 0.86 J/m² behind: electron barrier 1.42 eV, hole barrier 2.02 eV, dipole −0.72 eV and work of separation 1.46 J/m² (its joined cell's furthest atom, of Zn, moved 0.88 Å)"], "bonding": "shortest distance across 2.30 Å (Ti–S, the film's atom first); contacts within 1.17 times their covalent radii and 0.7 Å of both atoms' shortest: Ti–S 12.7 per nm² at 2.30–2.72 Å, Ti–Zn 17.0 per nm² at 2.55–3.11 Å", "structure": {"cell_A": [[7.592, 0.0, 0.0], [0.0, 12.425, 0.0], [0.0, 0.0, 48.0]], "symbols": "Zn S Zn Zn S S Zn S Zn S Zn Zn S S Zn S Zn S Zn Zn S S Zn S Zn S Zn Zn S S Zn S Zn S Zn Zn S S Zn S Zn S Zn Zn S S Zn S Zn S Zn Zn S S Zn S Zn S Zn Zn S S Zn S Zn S Zn Zn S S Zn S Zn S Zn Zn S S Zn S Zn S Zn Zn S S Zn S Zn S Zn Zn S S Zn S Ti B B B B Ti Ti Ti Ti B B B B Ti Ti Ti Ti B B B B Ti Ti Ti Ti B B B B Ti Ti Ti Ti B B B B Ti Ti Ti Ti B B B B Ti Ti Ti Ti B B B B Ti Ti Ti Ti B B B B Ti Ti Ti Ti B B B B Ti Ti Ti Ti B B B B Ti Ti Ti Ti B B B B Ti Ti Ti Ti B B B B Ti Ti Ti Ti B B B B Ti Ti Ti Ti B B B B Ti Ti Ti Ti B B B B Ti Ti Ti Ti B B B B Ti Ti Ti", "substrate_atoms": 96, "positions_from_the_learned_potential_A": [[7.59, 2.66, 7.97], [7.59, 0.62, 7.29], [1.89, 12.23, 8.35], [1.89, 6.01, 9.09], [1.9, 9.95, 8.42], [1.9, 3.84, 8.52], [3.79, 9.54, 9.56], [3.79, 7.03, 9.67], [1.9, 2.98, 10.8], [1.9, 0.69, 10.67], [7.59, 12.41, 11.82], [0.0, 6.2, 11.88], [7.59, 10.08, 11.84], [7.59, 3.87, 11.81], [1.9, 9.32, 12.92], [1.9, 6.99, 12.92], [0.0, 3.11, 14.02], [0.0, 0.78, 14.02], [1.9, 12.42, 15.12], [1.9, 6.21, 15.12], [1.9, 10.1, 15.12], [1.9, 3.89, 15.12], [3.8, 9.32, 16.21], [3.8, 6.99, 16.21], [1.9, 3.11, 17.31], [1.9, 0.78, 17.31], [0.0, 12.42, 18.4], [0.0, 6.21, 18.4], [0.0, 10.1, 18.4], [0.0, 3.89, 18.4], [1.9, 9.32, 19.5], [1.9, 6.99, 19.5], [0.0, 3.11, 20.59], [0.0, 0.78, 20.59], [1.9, 12.36, 21.6], [1.95, 6.22, 21.63], [1.87, 10.06, 21.79], [1.9, 3.92, 21.71], [3.77, 9.35, 22.96], [3.77, 6.99, 22.8], [1.97, 3.15, 23.89], [2.18, 0.89, 23.71], [1.11, 0.49, 25.63], [0.11, 5.88, 24.53], [7.41, 9.93, 25.26], [7.58, 3.59, 25.14], [2.92, 11.43, 26.57], [1.61, 6.73, 26.09], [3.8, 2.66, 7.97], [3.79, 0.62, 7.29], [5.69, 12.23, 8.35], [5.69, 6.01, 9.09], [5.69, 9.95, 8.42], [5.69, 3.84, 8.52], [7.59, 9.54, 9.56], [7.59, 7.03, 9.67], [5.69, 2.98, 10.8], [5.69, 0.69, 10.67], [3.79, 12.41, 11.82], [3.8, 6.2, 11.88], [3.8, 10.08, 11.84], [3.8, 3.87, 11.81], [5.69, 9.32, 12.92], [5.69, 6.99, 12.92], [3.8, 3.11, 14.02], [3.8, 0.78, 14.02], [5.69, 12.42, 15.12], [5.69, 6.21, 15.12], [5.69, 10.1, 15.12], [5.69, 3.89, 15.12], [7.59, 9.32, 16.21], [7.59, 6.99, 16.21], [5.69, 3.11, 17.31], [5.69, 0.78, 17.31], [3.8, 12.42, 18.4], [3.8, 6.21, 18.4], [3.8, 10.1, 18.4], [3.8, 3.89, 18.4], [5.69, 9.32, 19.5], [5.69, 6.99, 19.5], [3.8, 3.11, 20.59], [3.8, 0.78, 20.59], [5.68, 12.37, 21.65], [5.65, 6.21, 21.67], [5.67, 10.05, 21.77], [5.69, 3.88, 21.74], [7.56, 9.37, 22.98], [0.03, 7.01, 22.63], [5.66, 3.02, 23.88], [5.86, 0.71, 23.79], [3.92, 1.08, 25.32], [3.65, 6.2, 24.95], [3.76, 9.71, 25.29], [3.84, 3.85, 25.18], [5.49, 11.46, 25.42], [5.88, 6.79, 25.64], [6.28, 5.13, 40.71], [4.7, 3.58, 40.4], [0.97, 5.13, 40.16], [0.27, 3.58, 39.94], [4.3, 5.13, 39.68], [2.54, 3.58, 39.49], [5.68, 3.58, 38.39], [0.43, 5.13, 38.02], [3.55, 5.13, 37.2], [1.8, 3.58, 36.93], [5.85, 5.13, 36.67], [5.02, 3.58, 36.17], [1.55, 5.13, 35.98], [7.35, 3.58, 35.72], [2.88, 3.59, 34.83], [5.29, 5.13, 34.43], [0.82, 5.14, 33.54], [6.65, 3.58, 33.28], [3.15, 5.13, 33.06], [2.31, 3.58, 32.57], [6.39, 5.14, 32.34], [4.63, 3.58, 32.1], [0.15, 3.59, 31.19], [2.52, 5.13, 30.83], [5.69, 5.12, 29.91], [3.92, 3.58, 29.7], [0.4, 5.14, 29.4], [7.15, 3.6, 28.89], [3.66, 5.13, 28.82], [1.9, 3.58, 28.53], [4.84, 3.55, 27.56], [7.31, 5.16, 27.19], [6.28, 8.24, 40.71], [4.7, 6.69, 40.4], [0.97, 8.24, 40.16], [0.27, 6.69, 39.94], [4.3, 8.24, 39.68], [2.54, 6.69, 39.49], [5.68, 6.68, 38.39], [0.43, 8.24, 38.02], [3.55, 8.24, 37.2], [1.8, 6.69, 36.93], [5.85, 8.24, 36.67], [5.02, 6.69, 36.17], [1.55, 8.24, 35.98], [7.35, 6.68, 35.72], [2.88, 6.69, 34.83], [5.29, 8.23, 34.43], [0.82, 8.24, 33.54], [6.65, 6.69, 33.28], [3.15, 8.24, 33.06], [2.3, 6.69, 32.57], [6.4, 8.24, 32.34], [4.63, 6.69, 32.1], [0.15, 6.69, 31.19], [2.53, 8.25, 30.82], [5.71, 8.25, 29.9], [3.91, 6.69, 29.74], [0.42, 8.23, 29.4], [7.15, 6.69, 28.9], [3.68, 8.24, 28.82], [1.92, 6.67, 28.49], [4.95, 6.68, 27.76], [7.36, 8.24, 27.14], [6.28, 11.34, 40.71], [4.7, 9.79, 40.4], [0.97, 11.35, 40.16], [0.27, 9.79, 39.94], [4.3, 11.35, 39.68], [2.54, 9.79, 39.49], [5.68, 9.79, 38.39], [0.43, 11.34, 38.02], [3.55, 11.35, 37.2], [1.8, 9.79, 36.93], [5.85, 11.34, 36.67], [5.02, 9.79, 36.17], [1.55, 11.35, 35.98], [7.35, 9.79, 35.72], [2.88, 9.8, 34.83], [5.29, 11.34, 34.43], [0.82, 11.35, 33.54], [6.65, 9.79, 33.28], [3.15, 11.35, 33.06], [2.31, 9.8, 32.56], [6.4, 11.35, 32.33], [4.63, 9.8, 32.09], [0.16, 9.8, 31.19], [2.54, 11.35, 30.79], [5.7, 11.34, 29.89], [3.94, 9.79, 29.67], [0.44, 11.35, 29.44], [7.18, 9.79, 28.88], [3.7, 11.34, 28.75], [1.91, 9.77, 28.54], [4.95, 9.76, 27.54], [7.42, 11.3, 27.24], [6.28, 2.03, 40.71], [4.7, 0.47, 40.4], [0.97, 2.03, 40.16], [0.27, 0.47, 39.94], [4.3, 2.03, 39.68], [2.54, 0.47, 39.49], [5.68, 0.47, 38.39], [0.43, 2.03, 38.02], [3.55, 2.03, 37.2], [1.8, 0.47, 36.93], [5.85, 2.03, 36.67], [5.02, 0.47, 36.17], [1.55, 2.03, 35.98], [7.35, 0.47, 35.72], [2.88, 0.48, 34.83], [5.29, 2.02, 34.43], [0.82, 2.03, 33.54], [6.65, 0.48, 33.28], [3.15, 2.03, 33.06], [2.3, 0.48, 32.56], [6.4, 2.03, 32.34], [4.63, 0.47, 32.09], [0.15, 0.48, 31.19], [2.52, 2.03, 30.81], [5.69, 2.04, 29.9], [3.91, 0.47, 29.67], [0.4, 2.04, 29.41], [7.17, 0.48, 28.89], [3.67, 2.04, 28.81], [1.89, 0.53, 28.39], [5.03, 0.49, 27.67], [7.25, 2.11, 27.21]], "relaxed_positions_A": [[7.59, 2.66, 7.97], [7.59, 0.62, 7.29], [1.89, 12.23, 8.35], [1.89, 6.01, 9.09], [1.9, 9.95, 8.42], [1.9, 3.84, 8.52], [3.79, 9.54, 9.56], [3.79, 7.03, 9.67], [1.9, 2.98, 10.8], [1.9, 0.69, 10.67], [7.59, 12.41, 11.82], [0.0, 6.2, 11.88], [7.59, 10.08, 11.84], [7.59, 3.87, 11.81], [1.9, 9.32, 12.92], [1.9, 6.99, 12.92], [0.0, 3.11, 14.02], [0.0, 0.78, 14.02], [1.9, 12.42, 15.12], [1.9, 6.21, 15.12], [1.9, 10.1, 15.12], [1.9, 3.89, 15.12], [3.8, 9.32, 16.21], [3.8, 6.99, 16.21], [1.9, 3.11, 17.31], [1.9, 0.78, 17.31], [0.0, 12.42, 18.4], [0.0, 6.21, 18.4], [0.0, 10.1, 18.4], [0.0, 3.89, 18.4], [1.9, 9.32, 19.5], [1.9, 6.99, 19.5], [0.0, 3.11, 20.59], [0.0, 0.78, 20.59], [1.89, 12.39, 21.68], [1.95, 6.19, 21.64], [1.84, 10.05, 21.77], [1.9, 3.87, 21.74], [3.72, 9.36, 22.98], [3.77, 6.97, 22.81], [1.94, 2.9, 23.85], [2.08, 0.64, 23.84], [0.1, 0.46, 25.01], [0.14, 5.82, 24.56], [7.29, 9.92, 25.3], [7.58, 3.51, 25.11], [2.74, 11.71, 26.43], [1.66, 6.75, 26.1], [3.8, 2.66, 7.97], [3.79, 0.62, 7.29], [5.69, 12.23, 8.35], [5.69, 6.01, 9.09], [5.69, 9.95, 8.42], [5.69, 3.84, 8.52], [7.59, 9.54, 9.56], [7.59, 7.03, 9.67], [5.69, 2.98, 10.8], [5.69, 0.69, 10.67], [3.79, 12.41, 11.82], [3.8, 6.2, 11.88], [3.8, 10.08, 11.84], [3.8, 3.87, 11.81], [5.69, 9.32, 12.92], [5.69, 6.99, 12.92], [3.8, 3.11, 14.02], [3.8, 0.78, 14.02], [5.69, 12.42, 15.12], [5.69, 6.21, 15.12], [5.69, 10.1, 15.12], [5.69, 3.89, 15.12], [7.59, 9.32, 16.21], [7.59, 6.99, 16.21], [5.69, 3.11, 17.31], [5.69, 0.78, 17.31], [3.8, 12.42, 18.4], [3.8, 6.21, 18.4], [3.8, 10.1, 18.4], [3.8, 3.89, 18.4], [5.69, 9.32, 19.5], [5.69, 6.99, 19.5], [3.8, 3.11, 20.59], [3.8, 0.78, 20.59], [5.69, 12.32, 21.57], [5.66, 6.2, 21.69], [5.64, 10.01, 21.76], [5.69, 3.87, 21.74], [7.53, 9.37, 22.99], [0.04, 6.99, 22.66], [5.6, 2.93, 23.89], [5.69, 0.65, 23.69], [2.9, 1.86, 26.58], [3.63, 6.11, 24.94], [3.63, 9.82, 25.29], [3.81, 3.74, 25.2], [5.23, 11.62, 25.4], [5.87, 6.75, 25.61], [6.33, 5.17, 40.76], [4.75, 3.62, 40.44], [1.02, 5.18, 40.21], [0.32, 3.62, 39.99], [4.34, 5.18, 39.73], [2.59, 3.62, 39.53], [5.73, 3.62, 38.43], [0.48, 5.17, 38.07], [3.59, 5.17, 37.24], [1.85, 3.62, 36.97], [5.9, 5.17, 36.72], [5.06, 3.62, 36.21], [1.6, 5.18, 36.03], [7.4, 3.62, 35.77], [2.93, 3.63, 34.87], [5.34, 5.17, 34.47], [0.87, 5.18, 33.58], [6.7, 3.62, 33.32], [3.19, 5.18, 33.1], [2.35, 3.62, 32.61], [6.45, 5.18, 32.38], [4.68, 3.62, 32.13], [0.21, 3.63, 31.23], [2.59, 5.17, 30.86], [5.75, 5.18, 29.94], [3.99, 3.63, 29.73], [0.45, 5.18, 29.44], [7.23, 3.64, 28.93], [3.72, 5.17, 28.84], [1.96, 3.63, 28.55], [4.95, 3.65, 27.58], [7.38, 5.15, 27.22], [6.33, 8.28, 40.76], [4.75, 6.73, 40.44], [1.02, 8.28, 40.21], [0.32, 6.73, 39.99], [4.34, 8.28, 39.73], [2.59, 6.73, 39.53], [5.73, 6.73, 38.43], [0.48, 8.28, 38.07], [3.59, 8.28, 37.24], [1.85, 6.73, 36.97], [5.9, 8.28, 36.72], [5.06, 6.73, 36.21], [1.6, 8.28, 36.03], [7.4, 6.72, 35.77], [2.93, 6.73, 34.87], [5.34, 8.28, 34.47], [0.87, 8.29, 33.58], [6.7, 6.73, 33.32], [3.19, 8.28, 33.1], [2.35, 6.73, 32.6], [6.45, 8.28, 32.38], [4.68, 6.73, 32.13], [0.21, 6.74, 31.22], [2.6, 8.3, 30.84], [5.75, 8.29, 29.92], [3.97, 6.74, 29.76], [0.46, 8.28, 29.4], [7.22, 6.73, 28.94], [3.73, 8.29, 28.81], [1.99, 6.71, 28.49], [4.98, 6.72, 27.73], [7.37, 8.28, 27.17], [6.33, 11.39, 40.76], [4.75, 9.84, 40.44], [1.02, 11.39, 40.21], [0.32, 9.83, 39.99], [4.34, 11.39, 39.73], [2.59, 9.84, 39.53], [5.73, 9.83, 38.43], [0.48, 11.39, 38.07], [3.59, 11.39, 37.24], [1.85, 9.84, 36.97], [5.9, 11.39, 36.72], [5.06, 9.83, 36.21], [1.6, 11.39, 36.03], [7.4, 9.83, 35.77], [2.93, 9.84, 34.87], [5.34, 11.38, 34.47], [0.87, 11.39, 33.58], [6.7, 9.84, 33.32], [3.19, 11.39, 33.1], [2.35, 9.84, 32.6], [6.45, 11.39, 32.38], [4.68, 9.83, 32.12], [0.2, 9.83, 31.21], [2.6, 11.38, 30.83], [5.76, 11.38, 29.92], [3.99, 9.84, 29.69], [0.47, 11.38, 29.46], [7.24, 9.83, 28.9], [3.76, 11.38, 28.8], [1.99, 9.86, 28.49], [4.95, 9.85, 27.52], [7.43, 11.4, 27.22], [6.33, 2.07, 40.76], [4.75, 0.52, 40.44], [1.02, 2.07, 40.21], [0.32, 0.52, 39.99], [4.34, 2.07, 39.73], [2.59, 0.52, 39.53], [5.73, 0.51, 38.43], [0.48, 2.07, 38.07], [3.59, 2.07, 37.24], [1.85, 0.52, 36.97], [5.9, 2.07, 36.72], [5.06, 0.51, 36.21], [1.6, 2.07, 36.03], [7.4, 0.51, 35.77], [2.93, 0.52, 34.87], [5.34, 2.06, 34.47], [0.87, 2.07, 33.58], [6.7, 0.52, 33.32], [3.19, 2.07, 33.1], [2.35, 0.52, 32.6], [6.44, 2.07, 32.38], [4.68, 0.51, 32.12], [0.2, 0.51, 31.23], [2.59, 2.07, 30.84], [5.75, 2.07, 29.93], [3.99, 0.52, 29.71], [0.46, 2.08, 29.47], [7.24, 0.53, 28.93], [3.76, 2.1, 28.82], [1.95, 0.53, 28.53], [5.12, 0.54, 27.69], [7.46, 2.13, 27.22]], "largest_force_eV_per_A": 0.051}, "notes_on_the_results": {"known_limit": "The crystals have begun to react or mix, which the values include, where atoms have lost at least half of their shortest bonds to their own crystal and are bonded to the other: 1 Zn of ZnS (from S to Ti). Against measurements of liquid metals on crystals with a gap, this method's works of separation did worse than predicting no change. They are those of ideal, clean faces, and can be many times the measured ones, above all on diamond, SiC and nitrides.", "warnings": ["The joined cell has rearranged, moving an atom of Zn in ZnS by 2.6 Å, and another search could end elsewhere."]}, "run_times": ["structure search with the learned potential PET-MAD and D3 (224 atoms): 385 s on 16 vCPUs (Intel Xeon).", "r²SCAN+rVV10 potentials and edges of a bulk crystal in our DFT code (8 atoms): 7 s on 16 vCPUs (AMD EPYC).", "HSE06 band edges of a bulk crystal in our DFT code (8 atoms): 20 s on 16 vCPUs (Intel Xeon).", "r²SCAN+rVV10 relaxation of a slab in our DFT code, 6 runs (96 to 224 atoms): 67 to 2,089 s each on 16 vCPUs (AMD EPYC, Intel Xeon).", "r²SCAN+rVV10 single point of a slab in our DFT code, 3 runs (224 atoms): 329 to 374 s each on 60 vCPUs (AMD EPYC).", "r²SCAN+rVV10 single point of a slab in our DFT code, 3 runs (96 to 128 atoms): 52 to 332 s each on 16 vCPUs (AMD EPYC, Intel Xeon).", "r²SCAN+rVV10 relaxation of a slab in our DFT code (128 atoms): 614 s on 16 vCPUs (Intel Xeon).", "r²SCAN+rVV10 single point of a slab in our DFT code (128 atoms): 662 s on 16 vCPUs (Intel Xeon)."]}